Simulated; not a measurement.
{"title": "Ordered monolayers of R–SO₃H (R = octadecyl) on bare Cu(111)", "method": "Plane-wave PAW DFT in VASP 6.6.1, at 0 K with no vibrations. rev-vdW-DF2 relaxed the structures, and r²SCAN+rVV10, optB88-vdW and BEEF-vdW are single points on those. The three vdW-DFs use VASP's recommended PAW datasets at 500 eV, and r²SCAN+rVV10 harder ones at 600 eV. The single points have real-space projectors, a dipole correction and on a metal a finer mesh of k-points than the relaxations. Smearing is Gaussian, of 0.15 eV on a metal and otherwise 0.03, and energies are extrapolated to none. At each density, rigid molecules with extended chains were packed from random starts, the learned potential PET-MAD-S with D3 relaxed and varied the best of those, and DFT relaxed the lowest few. The free molecule is the lowest of up to four conformers, with its chain extended.", "known_errors": "This kind of calculation missed our marks against measured monolayers, each of which was compared at its measured density, or else at the one with the lowest energy per molecule. For 33 layers the change of work function was off by 0.5 to 0.6 eV (69 to 87%, by the functional), mostly too negative, which is about as poor as guessing one value. Only 8 of those were measured from a clean face, and there rev-vdW-DF2 was off by 0.4 eV (56%). The tilts of 22 were off by 23° (109%), mostly too large. The thicknesses of 13 were off by 18%, and the densities of 18 by 19%, both mostly too small. The energies are unchecked. A second, harder search of 55 random layers found a packing over 0.1 eV lower for 3 of them, by up to 0.3 eV (16%). It moved their changes of work function, which depend strongly on the packing, by about 0.14 eV (12%) on average, and by up to 1.6 eV. Finer k-points moved 16 layers' energies by at most 0.02 eV (0.3% on average). The layer is a perfect crystal with at most three molecules in its cell, on a flat face. So small a cell can space the heads unevenly, which overstates a layer's crowding. A real layer has disordered chains, domains and pinholes, and may rebuild the face, as thiolates do on Cu, Ag and Au by binding adatoms. The search started from the stated form of the head, with acidic protons free to move, so another form may be lower. No barrier to forming the layer, or to its falling apart, was calculated. The energies leave out the entropy that a gas loses on binding, and any solvent, so they don't by themselves say which density forms. ", "face": {"name": "bare Cu(111)", "made": "The slab was cut from the bulk crystal, with 4 atomic layers. The lowest 2 are held at the bulk's places. It keeps the lattice constants of r²SCAN+rVV10, and was relaxed again in each layer's own cell."}, "molecule": {"formula": "C₁₈H₃₈O₃S", "smiles": "OS(=O)(=O)CCCCCCCCCCCCCCCCCC", "R": "octadecyl"}, "equation": "R–SO₃H → RSO₃* + ½ H₂", "notation": "* marks what is on the face, and a negative energy is downhill from the clean face and the gas. A tilt is from the face's normal, and the thickness runs from the clean face's highest atom to each molecule's highest, both other than H, and is averaged over the cell's molecules. The change of work function is that of the vacuum level over the face, against that under the slab.", "layers": [{"molecules_per_nm²": 5.21, "area_per_molecule_Å²": 19.2, "molecules_in_the_cell": 2, "k_points": "5×10", "energy_of_the_equation_per_molecule_eV": {"rev-vdW-DF2": -2.36, "r²SCAN+rVV10": -2.72, "optB88-vdW": -3.15, "BEEF-vdW": -1.47}, "energy_per_area_in_rev-vdW-DF2_eV_per_nm²": -12.3, "change_of_work_function_eV": {"rev-vdW-DF2": -0.56, "r²SCAN+rVV10": -0.59, "optB88-vdW": -0.54, "BEEF-vdW": -0.37}, "work_function_of_the_clean_slab_eV": {"rev-vdW-DF2": 5.08, "r²SCAN+rVV10": 4.95, "optB88-vdW": 5.1, "BEEF-vdW": 4.99}, "tilt_of_each_tail_degrees": [29, 29], "thickness_Å": 23.1, "gauche_bonds_within_the_cell's_tails": 0, "each_molecule's_bonds_to_the_face_Å": ["O–Cu 2.06, O–Cu 2.13, O–Cu 2.23", "O–Cu 1.98, O–Cu 2.04"], "packings_relaxed_with_the_potential": 80, "DFT's_other_packings_above_it_eV_per_molecule": [0.02, 0.12]}, {"molecules_per_nm²": 4.55, "area_per_molecule_Å²": 22.0, "molecules_in_the_cell": 1, "k_points": "9×9", "energy_of_the_equation_per_molecule_eV": {"rev-vdW-DF2": -2.43, "r²SCAN+rVV10": -2.76, "optB88-vdW": -3.21, "BEEF-vdW": -1.75}, "energy_per_area_in_rev-vdW-DF2_eV_per_nm²": -11.1, "change_of_work_function_eV": {"rev-vdW-DF2": -1.46, "r²SCAN+rVV10": -1.51, "optB88-vdW": -1.45, "BEEF-vdW": -1.27}, "work_function_of_the_clean_slab_eV": {"rev-vdW-DF2": 5.08, "r²SCAN+rVV10": 4.96, "optB88-vdW": 5.07, "BEEF-vdW": 4.98}, "tilt_of_each_tail_degrees": [39], "thickness_Å": 20.9, "gauche_bonds_within_the_cell's_tails": 0, "each_molecule's_bonds_to_the_face_Å": ["O–Cu 2.10, O–Cu 2.17, O–Cu 2.27"], "packings_relaxed_with_the_potential": 80, "DFT's_other_packings_above_it_eV_per_molecule": [0.05]}, {"molecules_per_nm²": 3.64, "area_per_molecule_Å²": 27.4, "molecules_in_the_cell": 1, "k_points": "7×10", "energy_of_the_equation_per_molecule_eV": {"rev-vdW-DF2": -2.33, "r²SCAN+rVV10": -2.69, "optB88-vdW": -3.1, "BEEF-vdW": -1.59}, "energy_per_area_in_rev-vdW-DF2_eV_per_nm²": -8.5, "change_of_work_function_eV": {"rev-vdW-DF2": 0.02, "r²SCAN+rVV10": 0.0, "optB88-vdW": 0.08, "BEEF-vdW": 0.18}, "work_function_of_the_clean_slab_eV": {"rev-vdW-DF2": 5.07, "r²SCAN+rVV10": 4.95, "optB88-vdW": 5.1, "BEEF-vdW": 4.98}, "tilt_of_each_tail_degrees": [53], "thickness_Å": 17.2, "gauche_bonds_within_the_cell's_tails": 0, "each_molecule's_bonds_to_the_face_Å": ["O–Cu 2.01, O–Cu 2.01"], "packings_relaxed_with_the_potential": 80, "DFT's_other_packings_above_it_eV_per_molecule": [0.11, 0.15]}], "between_the_densities": {"molecules_per_nm²_with_the_lowest_energy_per_molecule": {"rev-vdW-DF2": 4.55, "r²SCAN+rVV10": 4.55, "optB88-vdW": 4.55, "BEEF-vdW": 4.55}, "one_density_is_within_0.05_eV_of_the_lowest_in_every_method": true, "energy_of_each_added_molecule_eV": {"from 3.64 to 4.55 per nm²": {"rev-vdW-DF2": -2.9, "r²SCAN+rVV10": -3.1, "optB88-vdW": -3.7, "BEEF-vdW": -2.4}, "from 4.55 to 5.21 per nm²": {"rev-vdW-DF2": -1.8, "r²SCAN+rVV10": -2.4, "optB88-vdW": -2.7, "BEEF-vdW": 0.5}}, "note": "An added molecule's energy is a small difference between two layers, which magnifies their errors several times."}, "structure_of_one_layer": {"molecules_per_nm²": 4.55, "cell_Å": [[5.035, 0.0, 0.0], [2.518, 4.36, 0.0], [0.0, 0.0, 54.0]], "atoms_Å": ["Cu 3.78 3.63 1.00 held", "Cu 5.04 2.91 3.06 held", "Cu 6.29 2.18 5.16", "Cu 2.48 1.47 7.24", "Cu 2.52 1.45 1.00 held", "Cu 3.78 0.73 3.06 held", "Cu 5.04 -0.01 5.11", "Cu 3.80 3.61 7.14", "Cu 6.29 3.63 1.00 held", "Cu 2.52 2.91 3.06 held", "Cu 3.77 2.17 5.13", "Cu 5.04 1.44 7.17", "Cu 5.04 1.45 1.00 held", "Cu 1.26 0.73 3.06 held", "Cu 2.52 0.01 5.14", "Cu 6.29 3.63 7.22", "O 2.44 1.46 9.34", "S 3.82 1.32 9.88", "O 4.62 0.38 9.01", "O 4.51 2.59 10.08", "C 3.67 0.50 11.46", "C 5.03 0.25 12.10", "C 4.88 -0.50 13.42", "C 6.22 -0.83 14.08", "C 6.07 -1.57 15.40", "C 7.40 -1.92 16.07", "C 7.25 -2.66 17.39", "C 8.57 -3.01 18.06", "C 8.41 -3.75 19.39", "C 9.74 -4.10 20.06", "C 9.58 -4.84 21.38", "C 10.90 -5.19 22.05", "C 10.74 -5.92 23.38", "C 12.06 -6.27 24.06", "C 11.89 -7.00 25.39", "C 13.21 -7.34 26.08", "C 13.02 -8.06 27.42", "C 14.35 -8.39 28.11", "H 3.13 -0.43 11.24", "H 3.03 1.16 12.07", "H 5.55 1.21 12.26", "H 5.65 -0.33 11.40", "H 4.32 -1.44 13.25", "H 4.27 0.10 14.12", "H 6.84 -1.43 13.38", "H 6.79 0.11 14.25", "H 5.46 -0.97 16.10", "H 5.50 -2.51 15.24", "H 8.02 -2.53 15.37", "H 7.98 -0.99 16.24", "H 6.67 -3.59 17.22", "H 6.63 -2.06 18.09", "H 9.15 -2.08 18.23", "H 9.19 -3.62 17.37", "H 7.83 -4.68 19.22", "H 7.80 -3.14 20.08", "H 10.35 -4.71 19.36", "H 10.32 -3.17 20.22", "H 9.00 -5.77 21.21", "H 8.96 -4.23 22.07", "H 11.52 -5.80 21.36", "H 11.48 -4.26 22.22", "H 10.16 -6.85 23.22", "H 10.13 -5.31 24.07", "H 12.67 -6.89 23.37", "H 12.65 -5.34 24.22", "H 11.31 -7.93 25.23", "H 11.27 -6.38 26.07", "H 13.79 -6.42 26.24", "H 13.82 -7.97 25.41", "H 12.41 -7.43 28.08", "H 12.44 -8.98 27.26", "H 14.92 -7.47 28.32", "H 14.98 -9.03 27.47", "H 14.19 -8.92 29.06"]}, "run_times": ["rev-vdW-DF2 relaxation of a molecule in VASP, with the learned potential PET-MAD-S choosing the steps, 3 runs (60 atoms): 833 to 1,070 s each on 32 vCPUs (AMD EPYC).", "single points of a molecule in VASP, in rev-vdW-DF2, optB88-vdW, BEEF-vdW (60 atoms): 626 s on 32 vCPUs (AMD EPYC).", "single points of a molecule in VASP, in r²SCAN+rVV10 (60 atoms): 760 s on 32 vCPUs (AMD EPYC).", "rev-vdW-DF2 relaxation of a molecule in VASP, with the learned potential PET-MAD-S choosing the steps (2 atoms): 160 s on 8 vCPUs (AMD EPYC).", "single points of a molecule in VASP, in rev-vdW-DF2, optB88-vdW, BEEF-vdW (2 atoms): 206 s on 8 vCPUs (AMD EPYC).", "single points of a molecule in VASP, in r²SCAN+rVV10 (2 atoms): 183 s on 8 vCPUs (AMD EPYC).", "search over packings with the learned potential PET-MAD-S and D3 (146 atoms): 889 s on 32 vCPUs (Intel Xeon).", "rev-vdW-DF2 relaxation in VASP, with the learned potential PET-MAD-S choosing the steps, 9 runs (75 to 146 atoms): 2,363 to 7,236 s each on 32 vCPUs (AMD EPYC, Intel Xeon).", "rev-vdW-DF2 relaxation in VASP, with the learned potential PET-MAD-S choosing the steps, 7 runs (16 to 28 atoms): 560 to 1,799 s each on 16 vCPUs (AMD EPYC).", "single points in VASP, in rev-vdW-DF2, optB88-vdW, BEEF-vdW, 4 runs (75 to 146 atoms): 1,476 to 4,682 s each on 32 vCPUs (AMD EPYC, Intel Xeon).", "single points in VASP, in r²SCAN+rVV10, 6 runs (16 to 146 atoms): 1,136 to 7,118 s each on 32 vCPUs (AMD EPYC).", "single points in VASP, in rev-vdW-DF2, with spin, 3 runs (75 to 146 atoms): 915 to 3,890 s each on 32 vCPUs (AMD EPYC).", "single points in VASP, in rev-vdW-DF2, optB88-vdW, BEEF-vdW, 4 runs (16 to 28 atoms): 1,246 to 3,393 s each on 16 vCPUs (AMD EPYC, Intel Xeon).", "search over packings with the learned potential PET-MAD-S and D3, 2 runs (75 to 79 atoms): 238 to 394 s each on 16 vCPUs (Intel Xeon)."]}